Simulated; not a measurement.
{"formula": "CdSb2", "space_group": "Pna2_1", "property": "effective masses", "method": {"name": "r²SCAN+rVV10 without spin–orbit coupling or phonons, as the bare bands' conductivity masses, averaged over each edge's carriers at 300 K", "program": "The DFT code and BoltzTraP2 26.3.1", "known_error": "In our tests against HSE06 with spin–orbit coupling, r²SCAN's mean masses were 8% off for the electrons of 12 semiconductors and 13% off for the holes of nine, which were mostly too light."}, "notes": ["A carrier's mass is the harmonic mean over directions.", "The distance to the next band is the least at one k-point, among the states within 0.1 eV of the edge.", "Spin–orbit coupling on its heavy atoms can change the masses markedly.", "Coordinates of k are in the reciprocal axes of the conventional cell.", "The remaining notes are on the crystal's structure and ground state.", "Without spin–orbit coupling, a narrow gap in r²SCAN+rVV10 of a compound of Sb, Te, Hg or Tl can be too wide as well as too narrow."], "values": {"electron_mass_mₑ": 0.17, "electron_masses_by_direction_mₑ": {"along c": 0.16, "along b": 0.17, "along a": 0.18}, "electron_density_of_states_mass_mₑ": 0.26, "effective_density_of_conduction_states_at_300_K_per_cm3": 3.4e+18, "conduction_bottom_at": "zone-boundary point k = (0.5, 0.5, 0.5)", "distance_to_the_next_conduction_band_eV": 0.0, "hole_mass_mₑ": 0.51, "hole_masses_by_direction_mₑ": {"along a": 0.39, "along c": 0.5, "along b": 0.82}, "hole_density_of_states_mass_mₑ": 0.95, "effective_density_of_valence_states_at_300_K_per_cm3": 2.3e+19, "valence_top_at": "zone-boundary point k = (0.5, 0.5, 0.5)", "distance_to_the_next_valence_band_eV": 0.0}, "structure": {"cell": {"a": 11.131, "b": 6.187, "c": 6.156}, "sites": [["Cd", "4a", 0.1482, 0.1068, 0], ["Sb", "4a", 0.0036, 0.7591, 0.1597], ["Sb", "4a", 0.142, 0.423, 0.3297]], "relaxed_in": "r²SCAN+rVV10", "starting_structure": "a guess, made by putting other elements into another crystal's structure, and relaxing or resizing it with learned potentials"}, "ground_state": {"method": "r²SCAN+rVV10", "program": "dft", "energy_above_hull_meV_per_atom": 38, "magnetic_order": "none"}, "notes_on_the_results": {"notes": ["The remaining notes are on the crystal's structure and ground state.", "Another structure of this formula, one built by analogy with a form of CdAs₂, in space group I4_122, lies 18 meV per atom below the crystal."]}, "run_times": {"this_property": ["r²SCAN+rVV10 single point with band energies, 6 runs (12 atoms, 75 k-points): from 16 s (bands at 36 k-points) to 56 s (bands at 320 k-points) on 16 vCPUs (AMD EPYC), summing to 4.2 min.", "r²SCAN+rVV10 single point with band energies (12 atoms, 75 k-points, bands at 2 k-points): 25 s on 4 vCPUs (AMD EPYC).", "BoltzTraP2, band interpolation and Boltzmann transport (12 atoms, 6 bands, 693 irreducible k-points): 14 s on 4 vCPUs (AMD EPYC).", "Together these used 69 vCPU-minutes."]}}